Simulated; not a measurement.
{"subject": "Diffusion of F along the Σ9 (221)[1-10] symmetric tilt boundary of Rh (fcc)", "series": ["Solutes and the host's own atoms diffusing along the Σ9 (221)[1-10] symmetric tilt boundary of Rh (fcc), in which the moving element changes", "Diffusion of F along grain boundaries of Rh (fcc), in which the boundary changes", "Diffusion of F along the Σ9 (221)[1-10] symmetric tilt boundary of metals, in which the host changes"], "method": "Plane-wave PAW r²SCAN, at a cutoff of 570 eV, with no spin–orbit coupling, zero-point energy, tunnelling or entropy. The periodic cell has 152 sites and one defect, 9.7 Å from its images. Its size is fixed, as are the atoms at its second boundary, 12.3 Å away. The perfect crystal's cell has 108 sites, and meshes that are about as dense. A learned potential proposed the defect's forms and the hops between them, some of several atoms at once, within about 4.5 Å of the boundary. An optimiser of ours then relaxed on r²SCAN's forces the forms that might be lowest, and the forms and saddles of the lowest routes, aiming at 0.03 eV/Å, on 4 k-points and with a Gaussian smearing of 0.25 eV. Those runs had no spin. It passed by those of the host's hops that the potential, corrected by the case's DFT results, put about 0.3 eV or more under their route's top. For some lesser hop it found only a path that stays under the route's top, and no saddle. Hops in which atoms pass from site to site in a ring round the cell were left out. Each relaxed hop was traced from end to end, in steps that move no atom by more than about 1 Å, so a short one may have no points but its ends and its top. No frequencies were calculated. Each energy is a single point on 28 k-points, with a search for lower electronic states, extrapolated from a smearing of 0.15 eV. There the program solves a few k-points and interpolates to the rest, and the search's trials take a coarser mesh. The other methods are such single points on r²SCAN's deciding structures, on 28 k-points, scaled to their own volume of Rh: PBEsol (510 eV, lengths × 0.9943) and RPBE (510 eV, lengths × 1.0142). Lengths, charges and moments are r²SCAN's. A route is a chain of hops that carries F on without end, at least partly along the named direction, and its migration barrier is its highest point over that defect's lowest form. A guest and its vacancy or extra atom travel together, within about half the cell's width, so routes on which they part are left out. Each activation energy counts from the lowest state in its own cell, so where the boundary binds the mover it can have a higher one than the crystal and still carry more. An activation energy adds the cost of forming that defect from the lowest state of F in the same cell, with the host's atoms taken from or given to the perfect crystal.", "known_errors": "In random cases without a gap, a second search, twice as hard and on another potential, changed the easiest direction's value by 0.03 eV on average (2% of the mean value), and by over 0.1 eV in 4 of 32, and the other direction's by 0.02 eV on average (1% of the mean value), and by over 0.1 eV in 3 of 32. In tests, mostly of metals' grain boundaries, a new search in a cell of about twice the area changed the easiest direction's value by 0.15 eV on average (8% of the mean value), and by over 0.1 eV in 7 of 12, and the other direction's by 0.13 eV on average (6% of the mean value), and by over 0.1 eV in 3 of 11. One ordered boundary or interface at 0 K isn't a real one, which is more disordered and has many routes.", "lab_check": "This sort missed its lab check, of activation energies in metals. Differences between guests in one metal were off by 0.41 eV, or 148% of their measured size. Differences between metals' self-diffusion were off by 0.50 eV, or 54% of their measured size. Most guests' measurements are of the triple product, which includes segregation, and were compared with the route's top over the guest in the perfect crystal. The median of three of our higher-energy boundaries stood for a polycrystal. Each was taken in its easiest direction, though a real polycrystal needs the harder ones too.", "clean_boundary": {"method": "r²SCAN", "crystal": "fcc", "sigma": 9, "disorientation_deg": 38.94, "energy_J_m2": 1.179, "excess_volume_A": 0.27, "work_of_separation_J_m2": 3.84, "roomiest_hole_radius_A": 2.08, "roomiest_hole_radius_in_the_bulk_A": 1.9, "repeat_in_coincidence_cells": 1, "found_by": "A search of 1,850 trials on interatomic potentials, ranked by the learned PET-MAD, varied the grains' slide, the boundary's number of atoms and its repeat, at the crystal's composition. r²SCAN relaxed the lowest candidates, and this is the lowest of those that ended soundly, or the simplest that ties with it."}, "in_the_perfect_crystal": [{"defect": "F on a site", "searched": {"PET-MAD": {"starts": 5, "forms": 1}, "r²SCAN": {"forms": 1}}, "forms": [{"form": "A", "F": {"neighbours_A": {"Rh": [2.3, 2.32, 2.32]}, "next_atom_beyond_those_A": 2.74, "Voronoi_volume_A3": 13.7, "from_the_nearest_Rh_site_A": 0.54, "Bader_charge_e": -0.68}, "over_the_lowest_form_eV": {"r²SCAN": 0.0}}], "lowest_form_over_the_lowest_state_of_F_here_eV": {"r²SCAN": 0.0, "PBEsol": 0.0, "RPBE": 0.0}}, {"defect": "F in place of Rh, with one Rh vacancy", "searched": {"PET-MAD": {"starts": 24, "forms": 8, "paths": 136}, "r²SCAN": {"forms": 1, "paths": 1}}, "forms": [{"form": "A", "F": {"neighbours_A": {"Rh": [2.29, 2.3, 2.31, 2.32]}, "next_atom_beyond_those_A": 3.01, "Voronoi_volume_A3": 16.3, "from_the_nearest_Rh_site_A": 1.34, "Bader_charge_e": -0.68}, "emptiest_Rh_site_before_it_was_emptied": {"neighbours_A": {"Rh": [2.69, 2.69, 2.69, 2.69, 2.69, 2.69, 2.69, 2.69, 2.69, 2.69, 2.69, 2.69]}, "next_atom_beyond_those_A": 3.8, "Voronoi_volume_A3": 13.7}, "nearest_atom_to_that_site_now_A": 1.34, "F_to_that_A": 1.34, "over_the_lowest_form_eV": {"r²SCAN": 0.0}}], "lowest_form_over_the_lowest_state_of_F_here_eV": {"r²SCAN": 0.72, "PBEsol": 0.96, "RPBE": 0.68}, "main_hops": [{"hop": 1, "between_forms": ["A", "A"], "atoms_that_move_A": [["Rh", 2.65], ["F", 1.34]], "F_at_the_top": {"neighbours_A": {"Rh": [2.11, 2.43, 2.5, 2.51, 2.57, 2.66, 2.73, 2.77, 2.79]}, "next_atom_beyond_those_A": 2.96, "Voronoi_volume_A3": 12.9, "Bader_charge_e": -0.69}, "top_over_its_two_ends_eV": {"r²SCAN": [1.91, 1.91]}, "top_over_the_lowest_form_eV": {"r²SCAN": 1.91}}], "lowest_route_in_any_direction": {"hops_in_a_repeat": 2, "repeat_A": 2.69, "highest_hop": 1, "migration_barrier_eV": {"r²SCAN": 1.91, "PBEsol": 2.0, "RPBE": 1.81}}}, {"defect": "F as an interstitial", "searched": {"PET-MAD": {"starts": 23, "forms": 2, "paths": 8}, "r²SCAN": {"forms": 2, "paths": 1}}, "forms": [{"form": "A", "F": {"neighbours_A": {"Rh": [1.99, 1.99, 1.99, 1.99]}, "next_atom_beyond_those_A": 3.15, "Voronoi_volume_A3": 11.0, "Bader_charge_e": -0.65}, "over_the_lowest_form_eV": {"r²SCAN": 0.0}}, {"form": "B", "F": {"neighbours_A": {"Rh": [2.13, 2.14, 2.14, 2.16, 2.16, 2.17]}, "next_atom_beyond_those_A": 3.24, "Voronoi_volume_A3": 9.9, "Bader_charge_e": -0.7}, "over_the_lowest_form_eV": {"r²SCAN": 1.04}}], "lowest_form_over_the_lowest_state_of_F_here_eV": {"r²SCAN": 1.42, "PBEsol": 1.62, "RPBE": 1.52}, "main_hops": [{"hop": 1, "between_forms": ["A", "B"], "atoms_that_move_A": [["F", 1.67]], "F_at_the_top": {"neighbours_A": {"Rh": [2.13, 2.14, 2.14, 2.16, 2.16, 2.17]}, "next_atom_beyond_those_A": 3.24, "Voronoi_volume_A3": 9.9, "Bader_charge_e": -0.7}, "top": "Its higher end, as no barrier was found between the two.", "top_over_its_two_ends_eV": {"r²SCAN": [1.04, 0.0]}, "top_over_the_lowest_form_eV": {"r²SCAN": 1.04}}], "lowest_route_in_any_direction": {"hops_in_a_repeat": 2, "repeat_A": 2.69, "highest_hop": 1, "migration_barrier_eV": {"r²SCAN": 1.04, "PBEsol": 0.84, "RPBE": 0.8}}}], "at_the_boundary": [{"defect": "F on a site", "searched": {"PET-MAD": {"starts": 23, "forms": 8}, "r²SCAN": {"forms": 2}}, "forms": [{"form": "A", "F": {"height_A": 0.46, "neighbours_A": {"Rh": [2.06, 2.45, 2.47]}, "next_atom_beyond_those_A": 2.79, "Voronoi_volume_A3": 15.1, "from_the_nearest_Rh_site_A": 0.65, "Bader_charge_e": -0.68}, "over_the_lowest_form_eV": {"r²SCAN": 0.0}}], "lowest_form_over_the_lowest_state_of_F_here_eV": {"r²SCAN": 0.0, "PBEsol": 0.0, "RPBE": 0.0}}, {"defect": "F in place of Rh, with one Rh vacancy", "searched": {"PET-MAD": {"starts": 176, "forms": 143, "paths": 342}, "r²SCAN": {"forms": 8, "paths": 6, "further_tops_looked_at": 17}}, "forms": [{"form": "A", "F": {"height_A": 0.65, "neighbours_A": {"Rh": [2.14, 2.39, 2.4, 2.45]}, "next_atom_beyond_those_A": 2.78, "Voronoi_volume_A3": 17.0, "from_the_nearest_Rh_site_A": 1.43, "Bader_charge_e": -0.69}, "emptiest_Rh_site_before_it_was_emptied": {"height_A": 1.1, "neighbours_A": {"Rh": [2.49, 2.6, 2.6, 2.67, 2.67, 2.69, 2.69, 2.69, 2.76, 2.76]}, "next_atom_beyond_those_A": 3.26, "Voronoi_volume_A3": 14.9}, "nearest_atom_to_that_site_now_A": 1.43, "F_to_that_A": 1.43, "over_the_lowest_form_eV": {"r²SCAN": 0.0}}, {"form": "B", "F": {"height_A": 0.42, "neighbours_A": {"Rh": [2.28, 2.3, 2.38, 2.62]}, "next_atom_beyond_those_A": 2.88, "Voronoi_volume_A3": 16.1, "from_the_nearest_Rh_site_A": 0.87, "Bader_charge_e": -0.69}, "emptiest_Rh_site_before_it_was_emptied": {"height_A": 0.55, "neighbours_A": {"Rh": [2.49, 2.6, 2.6, 2.62, 2.64, 2.64, 2.65, 2.65, 2.69, 2.69]}, "next_atom_beyond_those_A": 3.67, "Voronoi_volume_A3": 14.1}, "nearest_atom_to_that_site_now_A": 1.73, "F_to_that_A": 2.05, "host_atoms_well_off_their_sites": 1, "over_the_lowest_form_eV": {"r²SCAN": 0.08}}, {"form": "C", "F": {"height_A": 0.36, "neighbours_A": {"Rh": [2.12, 2.14]}, "next_atom_beyond_those_A": 2.43, "Voronoi_volume_A3": 15.4, "from_the_nearest_Rh_site_A": 1.29, "Bader_charge_e": -0.69}, "emptiest_Rh_site_before_it_was_emptied": {"height_A": 0.55, "neighbours_A": {"Rh": [2.49, 2.6, 2.6, 2.62, 2.64, 2.64, 2.65, 2.65, 2.69, 2.69]}, "next_atom_beyond_those_A": 3.67, "Voronoi_volume_A3": 14.1}, "nearest_atom_to_that_site_now_A": 1.45, "F_to_that_A": 1.45, "host_atoms_well_off_their_sites": 1, "over_the_lowest_form_eV": {"r²SCAN": 0.38}}, {"form": "D", "F": {"height_A": 0.85, "neighbours_A": {"Rh": [2.06, 2.09, 2.21]}, "next_atom_beyond_those_A": 2.87, "Voronoi_volume_A3": 14.8, "from_the_nearest_Rh_site_A": 1.22, "Bader_charge_e": -0.68}, "emptiest_Rh_site_before_it_was_emptied": {"height_A": 1.1, "neighbours_A": {"Rh": [2.49, 2.6, 2.6, 2.67, 2.67, 2.69, 2.69, 2.69, 2.76, 2.76]}, "next_atom_beyond_those_A": 3.26, "Voronoi_volume_A3": 14.9}, "nearest_atom_to_that_site_now_A": 1.47, "F_to_that_A": 1.47, "host_atoms_well_off_their_sites": 3, "over_the_lowest_form_eV": {"r²SCAN": 0.96}}], "lowest_form_over_the_lowest_state_of_F_here_eV": {"r²SCAN": 0.93, "PBEsol": 1.07, "RPBE": 0.8}, "main_hops": [{"hop": 1, "between_forms": ["B", "A"], "atoms_that_move_A": [["Rh", 2.35], ["F", 1.05], ["Rh", 0.85]], "F_at_the_top": {"height_A": 0.67, "neighbours_A": {"Rh": [2.07, 2.1]}, "next_atom_beyond_those_A": 2.53, "Voronoi_volume_A3": 14.4, "Bader_charge_e": -0.68}, "top_over_its_two_ends_eV": {"r²SCAN": [0.67, 0.75]}, "top_over_the_lowest_form_eV": {"r²SCAN": 0.75}}, {"hop": 2, "between_forms": ["B", "B"], "atoms_that_move_A": [["Rh", 2.5], ["Rh", 0.89], ["Rh", 0.89], ["F", 0.87]], "F_at_the_top": {"height_A": 0.61, "neighbours_A": {"Rh": [2.0, 2.05]}, "next_atom_beyond_those_A": 2.68, "Voronoi_volume_A3": 14.2, "Bader_charge_e": -0.68}, "top_over_its_two_ends_eV": {"r²SCAN": [0.88, 0.88]}, "top_over_the_lowest_form_eV": {"r²SCAN": 0.96}}, {"hop": 3, "between_forms": ["D", "C"], "atoms_that_move_A": [["Rh", 1.6], ["F", 1.55], ["Rh", 0.94]], "F_at_the_top": {"height_A": 0.28, "neighbours_A": {"Rh": [2.21, 2.24, 2.33, 2.34]}, "next_atom_beyond_those_A": 2.66, "Voronoi_volume_A3": 13.4, "Bader_charge_e": -0.7}, "top_over_its_two_ends_eV": {"r²SCAN": [0.25, 0.83]}, "top_over_the_lowest_form_eV": {"r²SCAN": 1.21}}], "lowest_route_along_[1-10]": {"hops_in_a_repeat": 3, "repeat_A": {"[1-10]": 2.69, "[11-4]": 0.0}, "highest_hop": 2, "migration_barrier_eV": {"r²SCAN": 0.96, "PBEsol": 0.92, "RPBE": 0.94}}, "lowest_route_along_[11-4]": {"hops_in_a_repeat": 12, "repeat_A": {"[1-10]": 2.69, "[11-4]": 8.06}, "highest_hop": 3, "migration_barrier_eV": {"r²SCAN": 1.21, "PBEsol": 1.19, "RPBE": 1.17}}}, {"defect": "F as an interstitial", "searched": {"PET-MAD": {"starts": 71, "forms": 13, "paths": 77}, "r²SCAN": {"forms": 3, "paths": 3, "further_tops_looked_at": 2}}, "forms": [{"form": "A", "F": {"height_A": 0.61, "neighbours_A": {"Rh": [2.12, 2.17, 2.23, 2.39, 2.47, 2.52, 2.57, 2.77]}, "next_atom_beyond_those_A": 3.05, "Voronoi_volume_A3": 11.6, "Bader_charge_e": -0.69}, "over_the_lowest_form_eV": {"r²SCAN": 0.0}}, {"form": "B", "F": {"height_A": 2.01, "neighbours_A": {"Rh": [2.03, 2.27, 2.27, 2.33, 2.33]}, "next_atom_beyond_those_A": 2.87, "Voronoi_volume_A3": 11.8, "Bader_charge_e": -0.69}, "host_atoms_well_off_their_sites": 1, "over_the_lowest_form_eV": {"r²SCAN": 0.9}}, {"form": "C", "F": {"height_A": 1.45, "neighbours_A": {"Rh": [2.16, 2.19, 2.29, 2.4]}, "next_atom_beyond_those_A": 2.94, "Voronoi_volume_A3": 14.3, "Bader_charge_e": -0.69}, "host_atoms_well_off_their_sites": 1, "over_the_lowest_form_eV": {"r²SCAN": 1.46}}], "lowest_form_over_the_lowest_state_of_F_here_eV": {"r²SCAN": 0.46, "PBEsol": 0.39, "RPBE": 0.49}, "main_hops": [{"hop": 1, "between_forms": ["A", "A"], "atoms_that_move_A": [["F", 2.69]], "F_at_the_top": {"height_A": 0.63, "neighbours_A": {"Rh": [2.01, 2.11, 2.18, 2.4, 2.41]}, "next_atom_beyond_those_A": 2.78, "Voronoi_volume_A3": 12.1, "Bader_charge_e": -0.68}, "top_over_its_two_ends_eV": {"r²SCAN": [0.07, 0.07]}, "top_over_the_lowest_form_eV": {"r²SCAN": 0.07}}, {"hop": 2, "between_forms": ["C", "B"], "atoms_that_move_A": [["F", 1.52], ["Rh", 1.35]], "F_at_the_top": {"height_A": 1.85, "neighbours_A": {"Rh": [2.11, 2.27, 2.4, 2.48, 2.67, 2.67, 2.73]}, "next_atom_beyond_those_A": 2.99, "Voronoi_volume_A3": 13.3, "Bader_charge_e": -0.7}, "top_over_its_two_ends_eV": {"r²SCAN": [0.11, 0.67]}, "top_over_the_lowest_form_eV": {"r²SCAN": 1.57}}, {"hop": 3, "between_forms": ["A", "C"], "atoms_that_move_A": [["Rh", 2.2], ["F", 1.71]], "F_at_the_top": {"height_A": 1.03, "neighbours_A": {"Rh": [2.03, 2.08, 2.1, 2.31]}, "next_atom_beyond_those_A": 2.69, "Voronoi_volume_A3": 12.6, "Bader_charge_e": -0.68}, "top_over_its_two_ends_eV": {"r²SCAN": [2.17, 0.71]}, "top_over_the_lowest_form_eV": {"r²SCAN": 2.17}}], "lowest_route_along_[1-10]": {"hops_in_a_repeat": 1, "repeat_A": {"[1-10]": 2.69, "[11-4]": 0.0}, "highest_hop": 1, "migration_barrier_eV": {"r²SCAN": 0.07, "PBEsol": 0.09, "RPBE": 0.07}}, "lowest_route_along_[11-4]": {"hops_in_a_repeat": 6, "repeat_A": {"[1-10]": 2.69, "[11-4]": 8.06}, "highest_hop": 3, "migration_barrier_eV": {"r²SCAN": 2.17, "PBEsol": 2.5, "RPBE": 2.05}}}], "result": {"in the perfect crystal": {"carried_in_r²SCAN_by": "F as an interstitial", "activation_energy_eV": {"r²SCAN": 2.46, "PBEsol": 2.47, "RPBE": 2.32}}, "along [1-10]": {"carried_in_r²SCAN_by": "F as an interstitial", "activation_energy_eV": {"r²SCAN": 0.53, "PBEsol": 0.48, "RPBE": 0.56}}, "along [11-4]": {"carried_in_r²SCAN_by": "F in place of Rh, with one Rh vacancy", "activation_energy_eV": {"r²SCAN": 2.14, "PBEsol": 2.26, "RPBE": 1.97}}, "segregation_energy_eV_negative_if_bound": {"r²SCAN": -1.23, "PBEsol": -1.27, "RPBE": -1.14}, "easiest_top_over_the_lowest_state_in_the_perfect_crystal_eV": {"r²SCAN": -0.7, "PBEsol": -0.79, "RPBE": -0.58}, "easiest_direction_less_the_perfect_crystal_eV": {"r²SCAN": -1.93, "PBEsol": -1.98, "RPBE": -1.76}, "agreement": "The methods agree on the sign. In r²SCAN, PBEsol and RPBE the activation energy is lower along the boundary. They span 0.22 eV, or 11% of the largest.", "with_the_segregation_energy_counted": {"about": "That difference plus the segregation energy is the change in the activation energy of the flux of F, while it's dilute and in equilibrium with the perfect crystal. A strongly bound one soon fills its sites, and then gains less.", "easiest_direction_less_the_perfect_crystal_eV": {"r²SCAN": -3.16, "PBEsol": -3.25, "RPBE": -2.9}, "agreement": "The methods agree on the sign. In r²SCAN, PBEsol and RPBE that flux has a lower activation energy along the boundary. They span 0.35 eV, or 11% of the largest."}, "log10_rates": {"about": "The common logarithm of (kT/h) exp(−E/kT), per second, with that activation energy as E. The prefactor is assumed, and entropies and correlation are left out, so it may be off by a few powers of ten.", "at_100_C": {"easiest direction": {"r²SCAN": 5.7, "PBEsol": 6.4, "RPBE": 5.3, "spread": 1.1}, "perfect crystal": {"r²SCAN": -20.3, "PBEsol": -20.5, "RPBE": -18.4, "spread": 2.1}}, "at_400_C": {"easiest direction": {"r²SCAN": 9.2, "PBEsol": 9.6, "RPBE": 9.0, "spread": 0.6}, "perfect crystal": {"r²SCAN": -5.3, "PBEsol": -5.3, "RPBE": -4.2, "spread": 1.1}}}}, "structures": {"of": "F as an interstitial, at the boundary, relaxed in r²SCAN", "cell_A": [[5.3749, 8.0623, 0.0], [-5.3749, 8.0623, 0.0], [0.0, 0.0, 24.6096]], "boundary_at_z_A": 12.3, "symbols": "Rh Rh Rh Rh Rh Rh Rh Rh Rh Rh Rh Rh Rh Rh Rh Rh Rh Rh Rh Rh Rh Rh Rh Rh Rh Rh Rh Rh Rh Rh Rh Rh Rh Rh Rh Rh Rh Rh Rh Rh Rh Rh Rh Rh Rh Rh Rh Rh Rh Rh Rh Rh Rh Rh Rh Rh Rh Rh Rh Rh Rh Rh Rh Rh Rh Rh Rh Rh Rh Rh Rh Rh Rh Rh Rh Rh Rh Rh Rh Rh Rh Rh Rh Rh Rh Rh Rh Rh Rh Rh Rh Rh Rh Rh Rh Rh Rh Rh Rh Rh Rh Rh Rh Rh Rh Rh Rh Rh Rh Rh Rh Rh Rh Rh Rh Rh Rh Rh Rh Rh Rh Rh Rh Rh Rh Rh Rh Rh Rh Rh Rh Rh Rh Rh Rh Rh Rh Rh Rh Rh Rh Rh Rh Rh Rh Rh Rh Rh Rh Rh Rh Rh F", "lowest_form_A": [[-2.02, 10.11, 0.55], [-0.67, 12.27, 1.1], [-2.02, 14.61, 1.68], [-0.67, 10.58, 22.92], [-2.02, 8.24, 23.51], [-0.67, 14.14, 24.06], [0.67, 2.05, 0.55], [2.02, 4.21, 1.1], [0.67, 6.54, 1.68], [2.02, 2.51, 22.92], [0.67, 0.18, 23.51], [2.02, 6.08, 24.06], [0.67, 10.11, 0.55], [2.02, 12.27, 1.1], [0.67, 14.61, 1.68], [2.02, 10.58, 22.92], [0.67, 8.24, 23.51], [2.02, 14.14, 24.06], [3.36, 10.11, 0.55], [4.7, 12.27, 1.1], [3.36, 14.61, 1.68], [4.7, 10.58, 22.92], [3.36, 8.24, 23.51], [4.7, 14.14, 24.06], [-0.67, 8.73, 2.36], [-2.02, 10.98, 3.0], [-0.67, 13.23, 3.59], [-2.02, 15.45, 4.23], [-0.67, 9.63, 4.89], [-2.01, 11.89, 5.5], [-0.67, 14.11, 6.12], [-2.01, 8.27, 6.76], [-0.67, 10.53, 7.38], [-2.01, 12.77, 8.03], [-0.68, 14.99, 8.64], [-2.0, 9.18, 9.26], [-0.66, 11.43, 9.92], [-2.02, 13.61, 10.59], [-0.7, 15.92, 11.02], [-2.03, 10.04, 11.75], [-0.72, 13.98, 12.83], [-2.02, 11.89, 13.43], [-0.68, 9.57, 13.98], [-2.03, 15.44, 14.7], [-0.68, 13.17, 15.35], [-2.01, 10.96, 15.95], [-0.67, 8.73, 16.56], [-2.02, 14.55, 17.23], [-0.67, 12.29, 17.85], [-2.02, 10.07, 18.47], [-0.67, 15.92, 19.11], [-2.02, 13.66, 19.72], [-0.67, 11.42, 20.38], [-2.02, 9.2, 21.0], [-0.67, 15.01, 21.61], [-2.02, 12.76, 22.26], [2.02, 0.67, 2.36], [0.67, 2.92, 3.01], [2.02, 5.17, 3.6], [0.67, 7.39, 4.24], [2.02, 1.57, 4.89], [0.67, 3.83, 5.51], [2.02, 6.05, 6.14], [0.67, 0.21, 6.75], [2.02, 2.47, 7.38], [0.67, 4.71, 8.04], [2.01, 6.93, 8.68], [0.68, 1.13, 9.24], [2.02, 3.38, 9.91], [0.67, 5.56, 10.61], [2.02, 7.9, 11.2], [0.7, 2.1, 11.69], [2.01, 6.01, 12.85], [0.67, 3.87, 13.42], [2.05, 1.6, 14.07], [0.67, 7.39, 14.67], [2.01, 5.15, 15.33], [0.67, 2.91, 15.96], [2.02, 0.67, 16.58], [0.67, 6.49, 17.22], [2.01, 4.24, 17.85], [0.67, 2.02, 18.48], [2.01, 7.86, 19.1], [0.67, 5.6, 19.71], [2.01, 3.36, 20.38], [0.67, 1.14, 21.01], [2.01, 6.95, 21.6], [0.67, 4.7, 22.25], [2.01, 8.73, 2.36], [0.67, 10.98, 3.0], [2.02, 13.23, 3.6], [0.67, 15.45, 4.23], [2.01, 9.63, 4.89], [0.67, 11.9, 5.5], [2.02, 14.11, 6.13], [0.67, 8.27, 6.77], [2.02, 10.53, 7.38], [0.68, 12.77, 8.04], [2.02, 14.99, 8.65], [0.67, 9.18, 9.28], [2.02, 11.43, 9.92], [0.67, 13.62, 10.61], [2.06, 15.93, 11.1], [0.67, 10.05, 11.75], [2.03, 14.03, 12.84], [0.67, 11.89, 13.43], [2.0, 9.56, 13.98], [0.68, 15.36, 14.83], [2.02, 13.18, 15.34], [0.67, 10.94, 15.94], [2.01, 8.73, 16.56], [0.67, 14.54, 17.24], [2.01, 12.3, 17.85], [0.67, 10.07, 18.47], [2.01, 15.92, 19.11], [0.67, 13.66, 19.75], [2.01, 11.42, 20.38], [0.67, 9.2, 21.0], [2.01, 15.01, 21.61], [0.67, 12.76, 22.27], [4.7, 8.73, 2.35], [3.36, 10.98, 3.0], [4.7, 13.23, 3.6], [3.36, 15.45, 4.24], [4.7, 9.63, 4.89], [3.36, 11.89, 5.5], [4.7, 14.11, 6.14], [3.36, 8.27, 6.76], [4.7, 10.53, 7.38], [3.36, 12.77, 8.04], [4.71, 14.99, 8.68], [3.35, 9.19, 9.26], [4.7, 11.44, 9.91], [3.36, 13.61, 10.6], [4.71, 15.95, 11.19], [3.38, 10.04, 11.75], [4.69, 14.08, 12.85], [3.36, 11.9, 13.42], [4.63, 9.69, 14.11], [3.35, 15.46, 14.67], [4.7, 13.21, 15.33], [3.35, 10.96, 15.94], [4.7, 8.73, 16.59], [3.36, 14.56, 17.22], [4.7, 12.3, 17.84], [3.35, 10.08, 18.47], [4.7, 15.92, 19.1], [3.35, 13.66, 19.72], [4.7, 11.42, 20.38], [3.36, 9.2, 21.0], [4.7, 15.01, 21.6], [3.36, 12.76, 22.25], [0.33, 0.09, 12.91]], "top_of_the_easiest_route_A": [[-2.02, 10.11, 0.55], [-0.67, 12.27, 1.1], [-2.02, 14.61, 1.68], [-0.67, 10.58, 22.92], [-2.02, 8.24, 23.51], [-0.67, 14.14, 24.06], [0.67, 2.05, 0.55], [2.02, 4.21, 1.1], [0.67, 6.54, 1.68], [2.02, 2.51, 22.92], [0.67, 0.18, 23.51], [2.02, 6.08, 24.06], [0.67, 10.11, 0.55], [2.02, 12.27, 1.1], [0.67, 14.61, 1.68], [2.02, 10.58, 22.92], [0.67, 8.24, 23.51], [2.02, 14.14, 24.06], [3.36, 10.11, 0.55], [4.7, 12.27, 1.1], [3.36, 14.61, 1.68], [4.7, 10.58, 22.92], [3.36, 8.24, 23.51], [4.7, 14.14, 24.06], [-0.67, 8.73, 2.36], [-2.02, 10.99, 3.0], [-0.67, 13.23, 3.6], [-2.02, 15.46, 4.24], [-0.67, 9.64, 4.89], [-2.01, 11.9, 5.5], [-0.67, 14.12, 6.14], [-2.02, 8.27, 6.75], [-0.66, 10.54, 7.38], [-2.02, 12.78, 8.04], [-0.68, 15.01, 8.68], [-1.99, 9.22, 9.23], [-0.67, 11.44, 9.92], [-2.01, 13.63, 10.61], [-0.67, 15.96, 11.19], [-2.02, 10.1, 11.72], [-0.66, 14.05, 12.85], [-2.01, 11.92, 13.42], [-0.69, 9.55, 13.99], [-2.02, 15.44, 14.67], [-0.67, 13.19, 15.34], [-2.01, 10.97, 15.95], [-0.67, 8.72, 16.57], [-2.02, 14.55, 17.23], [-0.67, 12.29, 17.85], [-2.02, 10.07, 18.48], [-0.67, 15.91, 19.11], [-2.02, 13.65, 19.72], [-0.67, 11.42, 20.38], [-2.02, 9.19, 21.01], [-0.67, 15.01, 21.61], [-2.02, 12.76, 22.25], [2.02, 0.67, 2.35], [0.67, 2.92, 3.0], [2.02, 5.17, 3.6], [0.67, 7.4, 4.24], [2.02, 1.58, 4.88], [0.67, 3.84, 5.5], [2.02, 6.06, 6.14], [0.67, 0.21, 6.75], [2.02, 2.48, 7.37], [0.67, 4.72, 8.04], [2.02, 6.94, 8.69], [0.65, 1.16, 9.23], [2.02, 3.39, 9.91], [0.67, 5.57, 10.61], [2.02, 7.9, 11.2], [0.67, 2.04, 11.72], [2.01, 6.01, 12.85], [0.66, 3.86, 13.42], [2.01, 1.66, 14.13], [0.67, 7.38, 14.67], [2.02, 5.14, 15.33], [0.66, 2.91, 15.95], [2.02, 0.66, 16.59], [0.68, 6.48, 17.23], [2.01, 4.23, 17.84], [0.67, 2.01, 18.48], [2.02, 7.85, 19.1], [0.67, 5.59, 19.72], [2.01, 3.35, 20.38], [0.67, 1.13, 21.01], [2.02, 6.95, 21.6], [0.67, 4.7, 22.25], [2.02, 8.73, 2.36], [0.67, 10.98, 3.0], [2.02, 13.23, 3.58], [0.67, 15.46, 4.23], [2.02, 9.64, 4.89], [0.68, 11.9, 5.5], [2.02, 14.11, 6.1], [0.67, 8.28, 6.77], [2.02, 10.54, 7.38], [0.67, 12.78, 8.03], [2.02, 14.99, 8.62], [0.68, 9.19, 9.28], [2.02, 11.44, 9.93], [0.67, 13.63, 10.58], [2.02, 15.95, 10.93], [0.66, 10.05, 11.75], [2.01, 13.88, 12.83], [0.66, 11.85, 13.45], [2.01, 9.55, 13.98], [0.63, 15.39, 14.79], [2.01, 13.17, 15.36], [0.67, 10.93, 15.95], [2.02, 8.72, 16.56], [0.67, 14.53, 17.25], [2.01, 12.28, 17.85], [0.67, 10.06, 18.47], [2.02, 15.91, 19.11], [0.67, 13.65, 19.73], [2.01, 11.42, 20.39], [0.67, 9.19, 21.01], [2.01, 15.01, 21.61], [0.67, 12.76, 22.26], [4.7, 8.73, 2.36], [3.36, 10.98, 3.0], [4.7, 13.23, 3.6], [3.36, 15.46, 4.23], [4.7, 9.64, 4.89], [3.36, 11.9, 5.5], [4.7, 14.12, 6.14], [3.36, 8.28, 6.77], [4.7, 10.54, 7.38], [3.36, 12.78, 8.03], [4.71, 15.01, 8.68], [3.35, 9.19, 9.28], [4.7, 11.45, 9.92], [3.36, 13.63, 10.58], [4.7, 15.96, 11.19], [3.36, 10.05, 11.75], [4.68, 14.05, 12.85], [3.37, 11.85, 13.45], [4.71, 9.55, 13.99], [3.4, 15.39, 14.79], [4.7, 13.19, 15.34], [3.36, 10.93, 15.95], [4.7, 8.72, 16.57], [3.36, 14.53, 17.25], [4.7, 12.29, 17.85], [3.36, 10.06, 18.47], [4.7, 15.91, 19.11], [3.35, 13.65, 19.73], [4.7, 11.42, 20.38], [3.36, 9.19, 21.01], [4.7, 15.01, 21.61], [3.36, 12.76, 22.26], [2.0, -0.07, 12.93]]}, "run_times": ["search for forms and paths on the learned potential PET-MAD, 21 runs (107 to 153 atoms): 3 to 2,176 s each on 8 vCPUs (AMD EPYC, Intel Xeon).", "search for forms and paths on the learned potential PET-MAD, 2 runs (151 to 153 atoms): 1,257 to 1,603 s each on 16 vCPUs (Intel Xeon).", "r²SCAN relaxations of forms, paths and saddles in the DFT code, 32 runs (151 to 153 atoms): 142 to 3,896 s each on 16 vCPUs (AMD EPYC, Intel Xeon).", "r²SCAN single point, with a search for lower electronic states, in the DFT code, 3 runs (108 to 152 atoms): 765 to 2,345 s each on 16 vCPUs (AMD EPYC, AMD EPYC 9755, Intel Xeon).", "PBEsol stresses of the perfect crystal, for its lattice, in the DFT code (1 atoms): 6 s on 16 vCPUs (AMD EPYC).", "PBEsol single point, with a search for lower electronic states, in the DFT code, 13 runs (107 to 153 atoms): 22 to 39 s each on one H100.", "RPBE stresses of the perfect crystal, for its lattice, in the DFT code (1 atoms): 5 s on 16 vCPUs (AMD EPYC).", "RPBE single point, with a search for lower electronic states, in the DFT code, 13 runs (107 to 153 atoms): 24 to 43 s each on one H100.", "r²SCAN single point, with a search for lower electronic states, in the DFT code, 19 runs (107 to 153 atoms): 44 to 103 s each on one H100.", "PBEsol single point, with a search for lower electronic states, in the DFT code (152 atoms): 1,167 s on 16 vCPUs (Intel Xeon).", "RPBE single point, with a search for lower electronic states, in the DFT code (152 atoms): 1,753 s on 16 vCPUs (Intel Xeon).", "r²SCAN relaxations of forms, paths and saddles in the DFT code, 6 runs (107 to 109 atoms): 191 to 1,202 s each on 8 vCPUs (AMD EPYC, Intel Xeon)."]}